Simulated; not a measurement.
{"material": "P6₃/mmc AlTi₄N₃(0001) on R-3m NaRhO₂(0001)", "family": "metals on semiconductors and insulators", "design": {"substrate": "NaRhO2", "film": "AlTi4N3", "fit": 1}, "method": "One abrupt interface between two stoichiometric slabs in vacuum, at 0 K, with the film strained to the substrate. Indices are on the axes of each space group's standard setting. Each crystal was relaxed beforehand in r²SCAN+rVV10 in VASP. The learned potential PET-MAD ranked its faces and endings, and with D3 chose the arrangement, and but for magnetic metals and some other magnets set the film's thinning and inner displacements and each slab's far face, which DFT holds as they are. r²SCAN+rVV10 in our DFT code (PAW, 480 eV, dipole correction) relaxed up to 6 Å on each side of the interface, and the same atoms of each slab alone, for up to three pairs of endings. The values are those of the pair with the highest work of separation less the cost of its two cuts, which is the potential's less what the bare slabs gain in DFT. Band edges are those of the unstrained bulk crystals in HSE06, plus any spin–orbit shift from r²SCAN in VASP, lined up by the atoms' potentials in each slab's middle, and followed to the interface along any field there.", "check_against_measurements": {"summary": "The barriers were compared with published measurements on 249 pairs, whatever face was measured and with a pair's two barriers related by its measured gap, and were 0.45 eV off for electrons and 0.53 for holes (root mean square), with the largest misses on wide gaps. Their differences between two substrates under one metal beat predicting none, though for electrons only narrowly without the gaps of over 5 eV, but those between two metals on one substrate didn't: they were 0.44 eV off against 0.38, though 70% of those measured at 0.2 eV or more had the right sign. The works were compared with those of 62 pairs, mostly from liquid drops on ceramics or glass and then raised by 28% (the median by which the solid metals' calculated surface energies exceed their liquids' measured surface tensions), and were 0.76 J/m² too high on average, most of all on nitrides, SiC and diamond, and their differences were worse than predicting none (1.04 against 0.54 J/m²). The dipole is unchecked. Where two metals' barriers were calculated to differ by 0.65 eV or more, the measured difference was typically a third of that, so a ranking of metals is the calculation's, and may not hold in real contacts. The 25 electron barriers that were calculated at 0.6 eV or less, with 1.5 eV or more for holes, were 0.5 eV too low on average. About a fifth of the library was added after this comparison: most of its magnets, ordered alloys and semimetals, every crystal of over 24 atoms, and those with Pr, Nd or a noble gas. Eleven electron barriers with those metals, seven of them Cr's, were then 0.77 eV off, or 0.43 without Cr on BN, which was 2.2 eV too low. Three more were stopped unfinished.", "properties": {"electron barrier": {"bar": "missed, with an error in a change of substrate of 0.63 eV, against a bar of 0.40 and 1.31 for predicting no change", "least_change_taken_as_resolved": "0.65 eV"}, "hole barrier": {"bar": "missed, with an error in a change of substrate of 0.80 eV, against a bar of 0.40 and 1.71 for predicting no change", "least_change_taken_as_resolved": "0.8 eV"}}, "failed": {"a barrier's change between two metals on one substrate": "an error of 0.44 eV, against a bar of 0.40 and 0.38 for predicting no change", "work of separation": "an error in a change of 1.04 J/m², against a bar of 0.45 and 0.54 for predicting no change"}}, "known_limit": "Against measurements of liquid metals on crystals with a gap, this method's works of separation did worse than predicting no change. They are those of ideal, clean faces, and can be many times the measured ones, above all on diamond, SiC and nitrides. Our DFT code often warns that a k-mesh, which is shifted off Γ, lacks the crystal's symmetry. For 107 bulk crystals with that warning, the HSE06 gaps were within 0.1 eV of VASP's. Its effect on the slabs is untested.", "warnings": ["Nothing tests how far the two crystals would react in time, or whether this interface could be grown. Other faces, endings or oxygen contents can give very different values."], "caution": "Some of these results are doubtful; see the notes after them.", "substrate": {"formula": "NaRhO2", "space_group": "R-3m", "lattice_lengths_A": [3.111, 3.111, 15.156], "face": "(0001)", "cells_in_the_ending": 2, "outer_planes_before_relaxing": "Na, O₂ at 1.5 Å, Rh₂ at 2.5 Å", "on_the_relaxed_bare_face": "each element's outermost atom lies at a depth of 0.0 Å for Na, 1.3 Å for O and 2.3 Å for Rh", "hse06_gap_eV": 3.25, "r2scan_rvv10_gap_without_spin_orbit_coupling_eV": 1.73, "spin_orbit_coupling_included": true, "bare_ionisation_energy_eV": 3.05, "bare_electron_affinity_eV": -0.2}, "film": {"formula": "AlTi4N3", "space_group": "P6_3/mmc", "lattice_lengths_A": [2.978, 2.978, 23.392], "face": "(0001)", "cells_in_the_ending": 1, "outer_planes_before_relaxing": "Ti, N at 1.2 Å, Ti at 2.4 Å", "on_the_relaxed_bare_face": "each element's outermost atom lies at a depth of 0.0 Å for Ti, 1.0 Å for N and 9.1 Å for Al", "note": "The lattice lengths are the unstrained crystal's, and the bare levels the strained film's.", "bare_work_function_eV": 4.87}, "fit": "2 cells of AlTi₄N₃(0001) on 2 of NaRhO₂(0001), with [11-20] along [11-20], in 16.8 Å² and 48 atoms; the film is strained by +4.4% and +4.4% in the plane and −2.5% along its normal", "values": {"electron_barrier_eV": 2.07, "hole_barrier_eV": 1.17, "work_of_separation_J_per_m2": 0.93, "shortest_distance_across_A": 3.39, "interface_dipole_eV": 3.0}, "standard_errors": {}, "definitions": {"electron_barrier_eV": "The substrate's conduction edge less the Fermi level.", "hole_barrier_eV": "The Fermi level less the substrate's valence edge.", "work_of_separation_J_per_m2": "The energy to part the interface into two relaxed slabs, with the film still strained.", "shortest_distance_across_A": "The shortest distance between an atom of the substrate and one of the film.", "interface_dipole_eV": "How far joining raises the film's levels against the substrate's, from where a common vacuum level puts them."}, "search": ["the learned potential PET-MAD, with D3's dispersion, relaxed 32 placings of 2 pairs of endings, and has a work of separation of 1.20 J/m² for this one", "NaRhO₂(0001) is made neutral by a partly filled outer plane, and ends, before relaxing and in 2 cells of its face, in Na, O₂ at 1.5 Å, Rh₂ at 2.5 Å", "AlTi₄N₃ ends, before relaxing and in one cell of its face, in Ti, N at 1.2 Å, Ti at 2.4 Å"], "other_endings": ["in the same DFT with AlTi₄N₃ ending in Al, Ti at 2.2 Å, which ranks 0.29 J/m² behind: electron barrier 2.08 eV, hole barrier 1.17 eV, dipole +2.16 eV and work of separation 0.65 J/m², with a bare work function of 4.04 eV for AlTi₄N₃ and Al–Na nearest across (its joined cell's furthest atom, of Na, moved 0.14 Å; less sure, for states deep in a bare slab's gap)"], "bonding": "shortest distance across 3.39 Å (Ti–Na, the film's atom first); contacts within 1.17 times their covalent radii and 0.7 Å of both atoms' shortest: Ti–Na 17.9 per nm² at 3.39–3.64 Å", "structure": {"cell_A": [[-1.555, 2.694, 0.0], [-4.666, -2.694, 0.0], [0.0, 0.0, 46.08]], "symbols": "Na O O Rh Rh O O Na Na O O Rh Rh O O Na Na O O Rh Rh O O Na Na O O Rh Rh O O Na Al Ti N Ti N Ti N Ti Al Ti N Ti N Ti N Ti", "substrate_atoms": 32, "positions_from_the_learned_potential_A": [[-4.69, 0.88, 7.1], [-6.21, 0.01, 8.43], [-3.12, -0.01, 8.38], [-1.55, -0.89, 9.41], [-4.67, -0.9, 9.45], [-3.1, -1.79, 10.48], [-1.57, 0.89, 10.46], [-3.11, -0.0, 11.95], [-6.22, 0.0, 11.94], [-4.67, -0.9, 13.43], [-3.11, 1.8, 13.43], [-1.56, 0.9, 14.46], [-4.67, 0.9, 14.46], [-3.11, -0.0, 15.49], [-1.56, 2.69, 15.49], [-3.11, 1.8, 16.99], [-4.67, -0.9, 16.99], [-4.67, 0.9, 18.49], [-1.56, 0.9, 18.49], [-6.22, -0.0, 19.52], [-3.11, -0.0, 19.52], [-3.11, 1.8, 20.54], [-4.67, -0.9, 20.54], [-1.55, 0.9, 22.04], [-4.66, 0.89, 22.04], [-3.12, -0.01, 23.5], [-6.21, 0.0, 23.51], [-4.67, -0.9, 24.57], [-3.1, 1.8, 24.53], [-1.57, 0.89, 25.53], [-4.65, 0.9, 25.55], [-3.1, 0.0, 26.98], [-4.35, -0.68, 38.98], [-2.79, -1.57, 36.8], [-4.35, -2.47, 35.7], [-4.35, -0.67, 34.53], [-2.79, -1.57, 33.33], [-4.35, -2.47, 32.1], [-4.35, -0.67, 30.95], [-2.78, -1.57, 29.94], [-1.24, -0.68, 38.98], [-1.24, 1.13, 36.8], [-2.79, 0.23, 35.7], [-1.23, -0.67, 34.53], [-1.23, 1.12, 33.33], [-2.79, 0.23, 32.12], [-1.23, -0.66, 30.93], [-1.23, 1.12, 29.87]], "relaxed_positions_A": [[-4.69, 0.88, 7.1], [-6.21, 0.01, 8.43], [-3.12, -0.01, 8.38], [-1.55, -0.89, 9.41], [-4.67, -0.9, 9.45], [-3.1, -1.79, 10.48], [-1.57, 0.89, 10.46], [-3.11, -0.0, 11.95], [-6.22, 0.0, 11.94], [-4.67, -0.9, 13.43], [-3.11, 1.8, 13.43], [-1.56, 0.9, 14.46], [-4.67, 0.9, 14.46], [-3.11, 0.0, 15.49], [-1.56, 2.69, 15.49], [-3.11, 1.8, 16.99], [-4.67, -0.9, 16.99], [-4.67, 0.9, 18.49], [-1.56, 0.9, 18.49], [-6.22, 0.0, 19.52], [-3.11, 0.0, 19.52], [-3.11, 1.8, 20.54], [-4.67, -0.9, 20.54], [-1.55, 0.9, 22.04], [-4.66, 0.9, 22.04], [-3.12, -0.0, 23.54], [-6.21, 0.01, 23.54], [-4.67, -0.9, 24.58], [-3.1, 1.8, 24.55], [-1.56, 0.9, 25.52], [-4.65, 0.91, 25.55], [-3.1, 0.01, 26.99], [-4.35, -0.69, 39.05], [-2.79, -1.58, 36.87], [-4.35, -2.47, 35.77], [-4.35, -0.68, 34.6], [-2.79, -1.57, 33.41], [-4.35, -2.47, 32.18], [-4.36, -0.68, 30.99], [-2.79, -1.57, 29.97], [-1.24, -0.69, 39.05], [-1.24, 1.12, 36.87], [-2.79, 0.22, 35.77], [-1.24, -0.68, 34.6], [-1.24, 1.12, 33.41], [-2.79, 0.22, 32.19], [-1.23, -0.67, 30.98], [-1.25, 1.11, 29.92]], "largest_force_eV_per_A": 0.046}, "notes_on_the_results": {"warnings": ["Alone, the slab of NaRhO₂ has states deep in its gap, as a face that isn't fully reconstructed does. Its bare levels, the dipole and the work may therefore be far from a real surface's, and so may the line-up where the crystals hardly bond."]}, "run_times": ["structure search with the learned potential PET-MAD and D3 (48 atoms): 118 s on 16 vCPUs (AMD EPYC).", "r²SCAN+rVV10 potentials and edges of a bulk crystal in our DFT code (4 atoms): 4 s on 16 vCPUs (AMD EPYC).", "HSE06 band edges of a bulk crystal in our DFT code (4 atoms): 7 s on 16 vCPUs (AMD EPYC).", "r²SCAN+rVV10 relaxation of a slab in our DFT code, 3 runs (32 to 48 atoms): 101 to 1,443 s each on 16 vCPUs (AMD EPYC, Intel Xeon).", "r²SCAN+rVV10 single point of a slab in our DFT code, 3 runs (32 to 48 atoms): 81 to 575 s each on 16 vCPUs (AMD EPYC, Intel Xeon).", "r²SCAN+rVV10 relaxation of a slab in our DFT code, 2 runs (16 atoms): 25 to 33 s each on 16 vCPUs (AMD EPYC, Intel Xeon).", "r²SCAN+rVV10 single point of a slab in our DFT code, 2 runs (16 atoms): 18 to 19 s each on 16 vCPUs (Intel Xeon)."]}